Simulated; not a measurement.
{"series": "On amorphous AlF₃, one Al atom takes one PMe₃ after another", "what_changes": "their number", "about": "These values are gathered from the members' own records, and the series may have further members that aren't given here. A pair of members is compared in the methods that have both. The methods disagree on it if two put it in opposite orders, each by more than any stated margin, and it's otherwise too close to tell if one is within that margin. Signs are counted likewise. A percentage is null where the mean size is within the margin. Agreement between methods doesn't show that they're right.", "quantities": [{"quantity": "the energy to take up the last ligand, in eV", "methods_and_checks": ["A model of a step in thermal atomic layer etching. Materials and reagents are varied systematically, so this pair needn't be a known or workable etch. Each value is the energy of its equation's right side less the left, so a large positive one is a very unfavourable step. What isn't in square brackets is a gas. Each gas is the one written molecule, though some would condense or form dimers, as those of Al and Ga do strongly. Plane-wave PAW DFT, with no zero-point terms. Learned potentials proposed the structures, r²SCAN+rVV10 converged them, and any other method is a single point on those. RPBE has no dispersion term, so can put a state that dispersion binds, as it does a large adsorbed molecule, far too high. This sort of step hasn't been checked against measurements on surfaces. With two or more ligands on the atom, one search alone can miss a far lower form. "], "members": [{"member": "1", "note": "[surface] + PMe₃ → [Al with 1 PMe₃]. With 1 PMe₃, 1 of the surface's own F has gone to a new site, and that state's energy includes this, on which the methods can differ much. PMe₃ is trimethylphosphine. By a learned potential, the surface with 1 PMe₃ on its Al atom is metastable by about 0.7 eV. Its own record lists a doubt.", "r²SCAN+rVV10": -1.41, "HSE06-D3(BJ)": -1.46, "rev-vdW-DF2": -1.24, "RPBE": -0.63, "ωB97M-V": -1.3}, {"member": "2", "note": "[Al with 1 PMe₃] + PMe₃ → [Al with 2 PMe₃]. With 1 PMe₃, 1 of the surface's own F has gone to a new site, and that state's energy includes this, on which the methods can differ much. With 2 PMe₃, 1 of the surface's own F has gone to a new site, and that state's energy includes this, on which the methods can differ much. PMe₃ is trimethylphosphine. By a learned potential, the surface with 1 PMe₃ on its Al atom is metastable by about 0.7 eV. Its own record lists a doubt.", "r²SCAN+rVV10": -0.88, "HSE06-D3(BJ)": -0.93, "rev-vdW-DF2": -0.79, "RPBE": 0.1, "ωB97M-V": -0.86}], "agreement": {"margin": 0.03, "all methods but RPBE": {"on_each_member's_sign": {"agree": 2, "disagree": 0}, "on_each_pair's_order": {"agree": 1, "disagree": 0}}, "all methods": {"on_each_member's_sign": {"agree": 1, "disagree": 1}, "on_each_pair's_order": {"agree": 1, "disagree": 0}}, "HSE06-D3(BJ) against r²SCAN+rVV10": {"on_each_member's_sign": {"agree": 2, "disagree": 0}, "on_each_pair's_order": {"agree": 1, "disagree": 0}, "mean_difference": -0.05, "mean_absolute_difference_as_percent_of_the_mean_size": 4.4, "mean_absolute_difference_in_changes_between_members_as_percent_of_their_mean_size": 0.0}, "rev-vdW-DF2 against r²SCAN+rVV10": {"on_each_member's_sign": {"agree": 2, "disagree": 0}, "on_each_pair's_order": {"agree": 1, "disagree": 0}, "mean_difference": 0.13, "mean_absolute_difference_as_percent_of_the_mean_size": 11.4, "mean_absolute_difference_in_changes_between_members_as_percent_of_their_mean_size": 15.1}, "ωB97M-V against r²SCAN+rVV10": {"on_each_member's_sign": {"agree": 2, "disagree": 0}, "on_each_pair's_order": {"agree": 1, "disagree": 0}, "mean_difference": 0.065, "mean_absolute_difference_as_percent_of_the_mean_size": 5.7, "mean_absolute_difference_in_changes_between_members_as_percent_of_their_mean_size": 17.0}, "RPBE against r²SCAN+rVV10": {"on_each_member's_sign": {"agree": 1, "disagree": 1}, "on_each_pair's_order": {"agree": 1, "disagree": 0}, "mean_difference": 0.88, "mean_absolute_difference_as_percent_of_the_mean_size": 76.9, "mean_absolute_difference_in_changes_between_members_as_percent_of_their_mean_size": 37.7}}}, {"quantity": "the energy for the atom to leave with its ligands, in eV", "methods_and_checks": ["A model of a step in thermal atomic layer etching. Materials and reagents are varied systematically, so this pair needn't be a known or workable etch. Each value is the energy of its equation's right side less the left, so a large positive one is a very unfavourable step. What isn't in square brackets is a gas. Each gas is the one written molecule, though some would condense or form dimers, as those of Al and Ga do strongly. Plane-wave PAW DFT, with no zero-point terms. Learned potentials proposed the structures, r²SCAN+rVV10 converged them, and any other method is a single point on those. RPBE has no dispersion term, so can put a state that dispersion binds, as it does a large adsorbed molecule, far too high. This sort of step hasn't been checked against measurements on surfaces. With two or more ligands on the atom, one search alone can miss a far lower form. "], "members": [{"member": "1", "note": "[Al with 1 PMe₃] → [vacancy] + AlF₃(PMe₃). With 1 PMe₃, 1 of the surface's own F has gone to a new site, and that state's energy includes this, on which the methods can differ much. By a learned potential, the surface with 1 PMe₃ on its Al atom is metastable by about 0.7 eV. Its own record lists a doubt.", "r²SCAN+rVV10": 4.13, "HSE06-D3(BJ)": 3.72, "rev-vdW-DF2": 3.42, "RPBE": 1.75, "ωB97M-V": 3.97}, {"member": "2", "note": "[Al with 2 PMe₃] → [vacancy] + AlF₃(PMe₃)₂. With 2 PMe₃, 1 of the surface's own F has gone to a new site, and that state's energy includes this, on which the methods can differ much. By a learned potential, the surface with 2 PMe₃ on its Al atom is metastable by about 0.7 eV. Its own record lists a doubt.", "r²SCAN+rVV10": 4.36, "HSE06-D3(BJ)": 4.02, "rev-vdW-DF2": 3.65, "RPBE": 1.35, "ωB97M-V": 4.24}], "agreement": {"margin": 0.03, "all methods but RPBE": {"on_each_member's_sign": {"agree": 2, "disagree": 0}, "on_each_pair's_order": {"agree": 1, "disagree": 0}}, "all methods": {"on_each_member's_sign": {"agree": 2, "disagree": 0}, "on_each_pair's_order": {"agree": 0, "disagree": 1}}, "HSE06-D3(BJ) against r²SCAN+rVV10": {"on_each_member's_sign": {"agree": 2, "disagree": 0}, "on_each_pair's_order": {"agree": 1, "disagree": 0}, "mean_difference": -0.375, "mean_absolute_difference_as_percent_of_the_mean_size": 8.8, "mean_absolute_difference_in_changes_between_members_as_percent_of_their_mean_size": 30.4}, "rev-vdW-DF2 against r²SCAN+rVV10": {"on_each_member's_sign": {"agree": 2, "disagree": 0}, "on_each_pair's_order": {"agree": 1, "disagree": 0}, "mean_difference": -0.71, "mean_absolute_difference_as_percent_of_the_mean_size": 16.7, "mean_absolute_difference_in_changes_between_members_as_percent_of_their_mean_size": 0.0}, "ωB97M-V against r²SCAN+rVV10": {"on_each_member's_sign": {"agree": 2, "disagree": 0}, "on_each_pair's_order": {"agree": 1, "disagree": 0}, "mean_difference": -0.14, "mean_absolute_difference_as_percent_of_the_mean_size": 3.3, "mean_absolute_difference_in_changes_between_members_as_percent_of_their_mean_size": 17.4}, "RPBE against r²SCAN+rVV10": {"on_each_member's_sign": {"agree": 2, "disagree": 0}, "on_each_pair's_order": {"agree": 0, "disagree": 1}, "mean_difference": -2.7, "mean_absolute_difference_as_percent_of_the_mean_size": 63.5, "mean_absolute_difference_in_changes_between_members_as_percent_of_their_mean_size": 273.9}}}, {"quantity": "the energy of the whole removal from this site, in eV", "methods_and_checks": ["A model of a step in thermal atomic layer etching. Materials and reagents are varied systematically, so this pair needn't be a known or workable etch. Each value is the energy of its equation's right side less the left, so a large positive one is a very unfavourable step. What isn't in square brackets is a gas. Each gas is the one written molecule, though some would condense or form dimers, as those of Al and Ga do strongly. Plane-wave PAW DFT, with no zero-point terms. Learned potentials proposed the structures, r²SCAN+rVV10 converged them, and any other method is a single point on those. RPBE has no dispersion term, so can put a state that dispersion binds, as it does a large adsorbed molecule, far too high. This sort of step hasn't been checked against measurements on surfaces. With two or more ligands on the atom, one search alone can miss a far lower form. "], "members": [{"member": "1", "note": "[surface] + PMe₃ → [vacancy] + AlF₃(PMe₃). Its own record lists a doubt.", "r²SCAN+rVV10": 2.71, "HSE06-D3(BJ)": 2.26, "rev-vdW-DF2": 2.18, "RPBE": 1.12, "ωB97M-V": 2.67}, {"member": "2", "note": "[surface] + 2 PMe₃ → [vacancy] + AlF₃(PMe₃)₂. Its own record lists a doubt.", "r²SCAN+rVV10": 2.06, "HSE06-D3(BJ)": 1.63, "rev-vdW-DF2": 1.62, "RPBE": 0.82, "ωB97M-V": 2.08}], "agreement": {"margin": 0.03, "all methods but RPBE": {"on_each_member's_sign": {"agree": 2, "disagree": 0}, "on_each_pair's_order": {"agree": 1, "disagree": 0}}, "all methods": {"on_each_member's_sign": {"agree": 2, "disagree": 0}, "on_each_pair's_order": {"agree": 1, "disagree": 0}}, "HSE06-D3(BJ) against r²SCAN+rVV10": {"on_each_member's_sign": {"agree": 2, "disagree": 0}, "on_each_pair's_order": {"agree": 1, "disagree": 0}, "mean_difference": -0.44, "mean_absolute_difference_as_percent_of_the_mean_size": 18.4, "mean_absolute_difference_in_changes_between_members_as_percent_of_their_mean_size": 3.1}, "rev-vdW-DF2 against r²SCAN+rVV10": {"on_each_member's_sign": {"agree": 2, "disagree": 0}, "on_each_pair's_order": {"agree": 1, "disagree": 0}, "mean_difference": -0.485, "mean_absolute_difference_as_percent_of_the_mean_size": 20.3, "mean_absolute_difference_in_changes_between_members_as_percent_of_their_mean_size": 13.8}, "ωB97M-V against r²SCAN+rVV10": {"on_each_member's_sign": {"agree": 2, "disagree": 0}, "on_each_pair's_order": {"agree": 1, "disagree": 0}, "mean_difference": -0.01, "mean_absolute_difference_as_percent_of_the_mean_size": 1.3, "mean_absolute_difference_in_changes_between_members_as_percent_of_their_mean_size": 9.2}, "RPBE against r²SCAN+rVV10": {"on_each_member's_sign": {"agree": 2, "disagree": 0}, "on_each_pair's_order": {"agree": 1, "disagree": 0}, "mean_difference": -1.42, "mean_absolute_difference_as_percent_of_the_mean_size": 59.3, "mean_absolute_difference_in_changes_between_members_as_percent_of_their_mean_size": 53.8}}}]}